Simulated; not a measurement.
{"property": "how strain changes a point defect's energies", "host": "SiGe ordered as zinc blende", "formula": "SiGe", "defect": "Co on a site of Si", "symbol": "Co_Si", "method": "Plane-wave PAW DFT, in a supercell of 256 sites with one k-point away from Γ, Gaussian smearing of 0.01 eV and no symmetry, at 0 K and without vibrations, dispersion or spin–orbit coupling. Each charge starts from its own lowest site, structure and spin, which a search of many sites, rebonded shapes and random moves had found in r²SCAN and HSE06, without strain. HSE06 relaxed the atoms to 0.005 eV/Å without strain, and to 0.01 at each strain of the series. DD-r²SCAN and r²SCAN each moved the atoms again, without strain. Each method has its own lattice and elastic constants, and its cutoff's middle is 390 eV in HSE06, 570 eV in DD-r²SCAN and 570 eV in r²SCAN. DD-r²SCAN is a dielectric-dependent global hybrid on r²SCAN, whose 7.7% of exact exchange is the inverse of r²SCAN's optical permittivity. G₀W₀ gives only the slope of the host's gap, on r²SCAN's orbitals and lattice and among 6×6×6 k-points. Each relaxed cell was searched for lower electronic states, with an open shell's net spin held. A strained one starts from the unstrained structure and magnetic order, so another form may come lower under strain. Dipoles come from the stress less the perfect supercell's, averaged over the defect's own symmetry. Charged formation energies have Kumagai and Oba's correction, with r²SCAN's static permittivity and its slope in the strain. Their dipoles take the band edge's own slope, in place of the program's estimated offset.", "known_error": "Against measurements, and as a share of their mean size, HSE06 missed the volumes of 12 dopants in Si, Ge, GaAs and diamond by 20% on average, the pressure shifts of 16 levels in Si, Ge, GaAs and InP by 19%, and the traceless dipoles of 6 defects in Si and diamond by 26%, with every clear sign right. Most of those levels' shifts are largely the band's own. No other host was checked, and so no oxide or nitride.", "definitions": "Strain and stress are positive in tension. The conventional cell's a lies along x and its b in the plane of x and y, and tensors are listed as xx, yy, zz, yz, xz and xy. The elastic dipole is minus the formation energy's slope in the strain, with the atoms' chemical potentials fixed. The relaxation volume is that energy's slope in the pressure, where 1 Å³ is 6.24 meV/GPa. It's the crystal's change of volume at a fixed number of sites. An atom's listed neighbours are only its nearest, and may leave out bonds that are over about a tenth longer. A charged defect's values depend on where its electrons go, and have the Fermi level tied to the valence band's top unless they name the conduction band. Where a strain splits either edge, dipoles and slopes take its mean, while the series takes the highest valence state and the lowest conduction one. Under biaxial strain the crystal is a film on the named plane with a free face, and under uniaxial stress a bar along the named direction with free sides, both by linear elasticity. Planes or directions that are alike in HSE06 are listed apart where another method tells them apart. They may be alike only by chance. Otherwise that method's state has less symmetry, or a slight distortion was averaged away in HSE06, and then which of them is singled out is arbitrary. Slopes are for the printed orientation under each equivalent plane or direction. The series takes at each sign the one that lowers the energy most, as if the defect could turn. Each charge is oriented and turned by itself, so the difference of two charges' printed slopes needn't be a level's.", "notes": ["At a uniaxial strain of +1% in HSE06, the charge 0 may have changed its form, as its energy is 16 meV lower than the stresses account for.", "In DD-r²SCAN and r²SCAN the dipole of the charge -1 has other axes than in HSE06, so that state has turned or taken another distortion.", "At a biaxial strain of +1% in HSE06, the charge -1 may have changed its form, as its energy is 29 meV lower than the stresses account for."], "host_crystal": {"space_group": "F-43m", "a_b_c_Å": {"HSE06": [5.551, 5.551, 5.551], "DD-r²SCAN": [5.538, 5.538, 5.538], "r²SCAN": [5.547, 5.547, 5.547]}, "volume_per_atom_Å3": {"HSE06": 21.38, "DD-r²SCAN": 21.24, "r²SCAN": 21.33}, "bulk_modulus_GPa": {"HSE06": 85, "DD-r²SCAN": 87, "r²SCAN": 84}, "elastic_constants_in_HSE06_GPa": {"C11": 150, "C12": 53, "C44": 76}, "band_gap_eV": {"HSE06": 1.1, "DD-r²SCAN": 1.08, "r²SCAN": 0.77}, "gap_under_pressure_meV_per_GPa": {"HSE06": -17.6, "DD-r²SCAN": -16.5, "r²SCAN": -17.6, "G₀W₀": -11.4}, "dipole_to_add_per_unit_charge_for_the_conduction_band_in_HSE06_eV": [-1.5, -1.5, -1.5, 0.0, 0.0, 0.0]}, "states": [{"charge": 0, "net_spin_μB": 1, "structure_in_HSE06": {"point_group_within_0.04_Å": "-42m", "in_words": "One Co has 4 Ge at 2.39 to 2.40 Å, and lies on a site of Si, which in the perfect crystal has 4 neighbours at a mean 2.40 Å. The largest moments, in μB, are 2.00 on Co, -0.11 on Ge, -0.10 on Ge and -0.10 on Ge.", "nearest_atoms_Å": ["Co 0.00 0.00 0.00", "Ge 1.34 -1.35 -1.45", "Ge -1.35 1.34 -1.45", "Ge -1.35 -1.34 1.45", "Ge 1.34 1.34 1.46"]}, "Bader_charges_and_volumes_in_HSE06": "Co +0.21 e and 17.2 Å³; the perfect host's Ge -0.29 e and 23.2 Å³; the perfect host's Si +0.29 e and 19.6 Å³", "elastic_dipole_eV": {"HSE06": [-2.5, -2.5, 4.9, 0.0, 0.0, 0.0], "DD-r²SCAN": [-3.7, -3.7, 3.6, 0.0, 0.0, 0.0], "r²SCAN": [-4.5, -4.5, 2.5, 0.0, 0.0, 0.0]}, "relaxation_volume_Å3": {"HSE06": -0.1, "DD-r²SCAN": -2.3, "r²SCAN": -4.1}, "slopes_of_the_formation_energy": {"meV_per_%_of_biaxial_strain": {"(0 0 1)": {"HSE06": 85, "DD-r²SCAN": 99, "r²SCAN": 107}, "(0 1 0), (1 0 0)": {"HSE06": -41, "DD-r²SCAN": -25, "r²SCAN": -12}}, "meV_per_%_of_strain_under_uniaxial_stress": {"[1 1 0], [1 -1 0]": {"HSE06": 41, "DD-r²SCAN": 48, "r²SCAN": 52}, "[1 0 -1], [0 1 1], [0 1 -1], [1 0 1]": {"HSE06": -20, "DD-r²SCAN": -12, "r²SCAN": -6}}}}, {"charge": -1, "net_spin_μB": 2, "structure_in_HSE06": {"point_group_within_0.04_Å": "m", "in_words": "One Co has 4 Ge at 2.37 to 2.42 Å, and lies on a site of Si, which in the perfect crystal has 4 neighbours at a mean 2.40 Å. The largest moments, in μB, are 2.21 on Co and -0.18 on Ge.", "nearest_atoms_Å": ["Co 0.00 0.00 0.00", "Ge 1.34 -1.34 -1.42", "Ge -1.45 -1.33 1.33", "Ge 1.34 1.43 1.33", "Ge -1.42 1.39 -1.38"]}, "Bader_charges_and_volumes_in_HSE06": "Co +0.27 e and 16.8 Å³", "elastic_dipole_eV": {"HSE06": [1.4, 0.1, 0.1, 3.1, -2.2, 2.2], "DD-r²SCAN": [1.5, 1.5, -5.3, 0.0, 0.0, 0.0], "r²SCAN": [0.7, 0.7, -6.0, 0.0, 0.0, 0.0]}, "relaxation_volume_Å3": {"HSE06": 0.9, "DD-r²SCAN": -1.4, "r²SCAN": -2.9}, "relaxation_volume_with_the_Fermi_level_at_the_conduction_band_Å3": {"HSE06": 3.8, "DD-r²SCAN": 1.3, "r²SCAN": -0.1}, "slopes_of_the_formation_energy": {"meV_per_%_of_biaxial_strain": {"(0 0 1)": {"HSE06": -14, "DD-r²SCAN": -67, "r²SCAN": -56}, "(0 1 0)": {"HSE06": -14, "DD-r²SCAN": 48, "r²SCAN": 57}, "(1 0 0)": {"HSE06": 8, "DD-r²SCAN": 48, "r²SCAN": 57}}, "meV_per_%_of_strain_under_uniaxial_stress": {"[1 1 0]": {"HSE06": -29, "DD-r²SCAN": -33, "r²SCAN": -27}, "[1 -1 0]": {"HSE06": 16, "DD-r²SCAN": -33, "r²SCAN": -27}, "[1 0 -1]": {"HSE06": -29, "DD-r²SCAN": 23, "r²SCAN": 28}, "[0 1 1]": {"HSE06": -28, "DD-r²SCAN": 23, "r²SCAN": 28}, "[0 1 -1]": {"HSE06": 36, "DD-r²SCAN": 23, "r²SCAN": 28}, "[1 0 1]": {"HSE06": 16, "DD-r²SCAN": 23, "r²SCAN": 28}}}}, {"charge": -2, "net_spin_μB": 3, "structure_in_HSE06": {"point_group_within_0.04_Å": "-43m", "in_words": "One Co has 4 Ge at 2.37 Å, and lies on a site of Si, which in the perfect crystal has 4 neighbours at a mean 2.40 Å. The largest moments, in μB, are 2.40 on Co.", "nearest_atoms_Å": ["Co 0.00 0.00 0.00", "Ge 1.37 -1.37 -1.37", "Ge -1.37 1.37 -1.37", "Ge -1.37 -1.37 1.37", "Ge 1.37 1.37 1.37"]}, "Bader_charges_and_volumes_in_HSE06": "Co +0.32 e and 16.4 Å³", "elastic_dipole_eV": {"HSE06": [1.3, 1.3, 1.3, 0.0, 0.0, 0.0], "DD-r²SCAN": [0.4, 0.4, 0.4, 0.0, 0.0, 0.0], "r²SCAN": [-0.3, -0.3, -0.3, 0.0, 0.0, 0.0]}, "relaxation_volume_Å3": {"HSE06": 2.4, "DD-r²SCAN": 0.8, "r²SCAN": -0.6}, "relaxation_volume_with_the_Fermi_level_at_the_conduction_band_Å3": {"HSE06": 8.1, "DD-r²SCAN": 6.1, "r²SCAN": 5.0}, "slopes_of_the_formation_energy": {"meV_per_%_of_biaxial_strain": {"(0 0 1), (0 1 0), (1 0 0)": {"HSE06": -17, "DD-r²SCAN": -5, "r²SCAN": 4}}, "meV_per_%_of_strain_under_uniaxial_stress": {"[1 1 0], [1 -1 0], [1 0 -1], [0 1 1], [0 1 -1], [1 0 1]": {"HSE06": -8, "DD-r²SCAN": -3, "r²SCAN": 2}}}}], "levels": [{"transition": "(0/-1)", "above_the_valence_band_eV": {"HSE06": 0.33, "DD-r²SCAN": 0.36, "r²SCAN": 0.29}, "growth_of_its_distance_from_the_valence_band_meV_per_GPa": {"HSE06": 7, "DD-r²SCAN": 6, "r²SCAN": 8}, "growth_of_its_distance_from_the_conduction_band_meV_per_GPa": {"HSE06": -24, "DD-r²SCAN": -22, "r²SCAN": -25}}, {"transition": "(-1/-2)", "above_the_valence_band_eV": {"HSE06": 0.59, "DD-r²SCAN": 0.65, "r²SCAN": 0.58}, "growth_of_its_distance_from_the_valence_band_meV_per_GPa": {"HSE06": 9, "DD-r²SCAN": 13, "r²SCAN": 14}, "growth_of_its_distance_from_the_conduction_band_meV_per_GPa": {"HSE06": -27, "DD-r²SCAN": -30, "r²SCAN": -31}}], "agreement_of_the_methods": "Each of the defect's volumes and slopes has 3 methods. Of the 24 that aren't close to zero, they differ on the sign of 9 (the volume of the charge -1, the volume of the charge -1 at the conduction band, the biaxial slope for the charge -1 on (0 1 0) and the uniaxial slope for the charge -1 on [1 -1 0], among others), and their range is a median 76% of the largest size. They agree on the order of the charges' volumes.", "series_in_HSE06": {"hydrostatic_pressure": {"volume_change_%": [-1.5, 0.0, 1.5], "pressure_GPa": [1.32, 0.0, -1.23], "band_gap_eV": [1.074, 1.096, 1.118], "charge_0": {"change_in_formation_energy_meV": [-3, 0, -1], "mean_distance_from_Co_to_its_4_nearest_Ge_Å": [2.377, 2.393, 2.41]}, "charge_-1": {"change_in_formation_energy_meV": [6, 0, -10], "mean_distance_from_Co_to_its_4_nearest_Ge_Å": [2.369, 2.384, 2.4]}, "charge_-2": {"change_in_formation_energy_meV": [19, 0, -22], "mean_distance_from_Co_to_its_4_nearest_Ge_Å": [2.359, 2.37, 2.382]}, "(0/-1)_above_the_valence_band_eV": [0.338, 0.329, 0.32], "(-1/-2)_above_the_valence_band_eV": [0.607, 0.595, 0.583]}, "biaxial_strain_on_(0 0 1)_unless_another_is_named": {"strain_%": [-2.0, -1.0, 0.0, 1.0, 2.0], "stress_GPa": [-3.53, -1.71, 0.0, 1.6, 3.09], "volume_change_per_unit_strain": 1.29, "band_gap_eV": [0.855, 0.977, 1.096, 0.923, 0.755], "rise_of_the_valence_top_beyond_its_mean_slope_meV": [99, 47, 0, 88, 174], "what_spin–orbit_coupling_would_add_to_that_rise_meV": [1, 0, 0, -29, -40], "charge_0": {"plane": ["(0 0 1)", "(0 0 1)", null, "(0 1 0)", "(0 1 0)"], "change_in_formation_energy_meV": [-229, -99, 0, -47, -106], "mean_distance_from_Co_to_its_4_nearest_Ge_Å": [2.36, 2.377, 2.393, 2.406, 2.42]}, "charge_-1": {"plane": ["(1 0 0)", "(1 0 0)", null, "(0 0 1)", "(0 0 1)"], "change_in_formation_energy_meV": [-210, -93, 0, -169, -340], "mean_distance_from_Co_to_its_4_nearest_Ge_Å": [2.354, 2.368, 2.384, 2.39, 2.401]}, "charge_-2": {"change_in_formation_energy_meV": [-186, -83, 0, -199, -402], "mean_distance_from_Co_to_its_4_nearest_Ge_Å": [2.348, 2.359, 2.37, 2.382, 2.394]}, "(0/-1)_above_the_valence_band_eV": [0.347, 0.335, 0.329, 0.207, 0.095], "(-1/-2)_above_the_valence_band_eV": [0.619, 0.605, 0.595, 0.565, 0.533]}, "uniaxial_stress_along_[1 1 0]_unless_another_is_named": {"strain_%": [-1.0, 0.0, 1.0], "stress_GPa": [-1.62, 0.0, 1.55], "volume_change_per_unit_strain": 0.62, "band_gap_eV": [0.991, 1.096, 1.006], "rise_of_the_valence_top_beyond_its_mean_slope_meV": [71, 0, 42], "what_spin–orbit_coupling_would_add_to_that_rise_meV": [-24, 0, -8], "charge_0": {"direction": ["[1 1 0]", null, "[1 0 -1]"], "change_in_formation_energy_meV": [-47, 0, -55], "mean_distance_from_Co_to_its_4_nearest_Ge_Å": [2.385, 2.393, 2.405]}, "charge_-1": {"direction": ["[0 1 -1]", null, "[1 1 0]"], "change_in_formation_energy_meV": [-138, 0, -80], "mean_distance_from_Co_to_its_4_nearest_Ge_Å": [2.375, 2.384, 2.384]}, "charge_-2": {"change_in_formation_energy_meV": [-136, 0, -94], "mean_distance_from_Co_to_its_4_nearest_Ge_Å": [2.365, 2.37, 2.376]}, "(0/-1)_above_the_valence_band_eV": [0.238, 0.329, 0.304], "(-1/-2)_above_the_valence_band_eV": [0.596, 0.595, 0.581]}}, "run_times": ["HSE06 relaxation and search for lower states of the perfect supercell, in the DFT code (256 atoms): 55 s on one H200.", "HSE06 relaxation and search for lower states, in the DFT code, 4 runs (256 atoms): 95 to 203 s each on one H200.", "HSE06 relaxations and searches for lower states under strain of the perfect supercell, in the DFT code, 5 runs (256 atoms): 92 to 180 s each on one H200.", "HSE06 relaxations and searches for lower states under strain of the perfect supercell, in the DFT code, 2 runs (256 atoms): 103 to 205 s each on one H100.", "HSE06 relaxations and searches for lower states under strain, in the DFT code, 3 runs (256 atoms): 493 to 774 s each on one H200.", "HSE06 relaxation and search for lower states, in the DFT code (256 atoms): 82 s on one H100.", "DD-r²SCAN relaxation and search for lower states of the perfect supercell, in the DFT code (256 atoms): 102 s on one H200.", "DD-r²SCAN relaxation and search for lower states, in the DFT code, 3 runs (256 atoms): 124 to 232 s each on one H200.", "r²SCAN relaxation and search for lower states of the perfect supercell, in the DFT code (256 atoms): 176 s on 32 vCPUs (AMD EPYC).", "r²SCAN relaxation and search for lower states, in the DFT code, 3 runs (256 atoms): 478 to 1,002 s each on 32 vCPUs (AMD EPYC)."]}